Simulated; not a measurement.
{"series": "A film of polar (Pca2₁) ZrO₂ (001), 8 cation planes thick, at the polar bulk's lattice, between Pt(110) electrodes, polarised upwards, with one O moved from the film's outermost layer into the electrode", "what_changes": "the defect's depth, from the bottom", "about": "These values are gathered from the members' own records, and the series may have further members that aren't given here. A pair of members is compared in the methods that have both. The methods disagree on it if two put it in opposite orders, each by more than any stated margin, and it's otherwise too close to tell if one is within that margin. Signs are counted likewise. A percentage is null where the mean size is within the margin. Agreement between methods doesn't show that they're right.", "quantities": [{"quantity": "the energy to make the defect, in eV", "methods_and_checks": ["Each is a shorted, periodic stack at 0 K, relaxed in r²SCAN+rVV10 in VASP from one domain, with interfaces that the learned potential PET-MAD proposed. The other methods are single points on that structure. The electrodes are strained onto the film, by amounts and in cells that can differ between members. An alloy is one ordered arrangement. A stack with an electrode of pure Fe, Co or Ni has collinear spin, and any other has no spin, even if it's magnetic. A defect can trade electrons with the electrodes, and a charged one is then a sheet of charge, which can cost more than a dilute one would. Against measurements of which electrode takes more oxygen from Hf₀.₅Zr₀.₅O₂, three of four pairs are in the right order, which just misses our mark. TiN rightly comes before RuO₂, Mo and Pt, but W wrongly comes after Pt, by 0.3 eV (9%). Faces of nearly the same energy can have very different barriers, and the search can miss a lower one. Between HfO₂, Hf₀.₅Zr₀.₅O₂ and ZrO₂ on one electrode, beyond the usual shift between those films, 30% of the barriers differed by over 0.25 eV (14% of their mean), and the worst by 2.5 eV, which can reverse the change on switching. So such a difference may come from the face that was found, and not from the film or electrode."], "members": [{"member": "at the bottom face", "note": "There is one in 80 Å², and the emptied site is -1.4 Å above the bottom cation plane and the atom is -4.1 Å above the bottom cation plane. It has doubts on a distorted electrode and large moves of the atoms near its defect.", "r²SCAN+rVV10": 2.87, "PBEsol": 3.19, "LDA": 3.21, "RPBE": 2.81}, {"member": "at the top face", "note": "There is one in 80 Å², and the emptied site is 18.1 Å above the bottom cation plane and the atom is 21.8 Å above the bottom cation plane. It has doubts on a distorted electrode, large moves of the atoms near its defect and a change in the film itself.", "r²SCAN+rVV10": 3.08, "PBEsol": 2.93, "LDA": 2.88, "RPBE": 3.15}], "agreement": {"margin": 0.05, "all methods": {"on_each_member's_sign": {"agree": 2, "disagree": 0}, "on_each_pair's_order": {"agree": 0, "disagree": 1}}, "PBEsol against r²SCAN+rVV10": {"on_each_member's_sign": {"agree": 2, "disagree": 0}, "on_each_pair's_order": {"agree": 0, "disagree": 1}, "mean_difference": 0.085, "mean_absolute_difference_as_percent_of_the_mean_size": 7.9, "mean_absolute_difference_in_changes_between_members_as_percent_of_their_mean_size": 223.8}, "LDA against r²SCAN+rVV10": {"on_each_member's_sign": {"agree": 2, "disagree": 0}, "on_each_pair's_order": {"agree": 0, "disagree": 1}, "mean_difference": 0.07, "mean_absolute_difference_as_percent_of_the_mean_size": 9.1, "mean_absolute_difference_in_changes_between_members_as_percent_of_their_mean_size": 257.1}, "RPBE against r²SCAN+rVV10": {"on_each_member's_sign": {"agree": 2, "disagree": 0}, "on_each_pair's_order": {"agree": 1, "disagree": 0}, "mean_difference": 0.005, "mean_absolute_difference_as_percent_of_the_mean_size": 2.2, "mean_absolute_difference_in_changes_between_members_as_percent_of_their_mean_size": 61.9}}}]}